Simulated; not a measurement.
{"series": "Core-level shifts of P in α-Al₂O₃", "what_changes": "its site, its partner and the charge", "about": "These values are gathered from the members' own records, and the series may have further members that aren't given here. A pair of members is compared in the methods that have both. The methods disagree on it if two put it in opposite orders, each by more than any stated margin, and it's otherwise too close to tell if one is within that margin. Signs are counted likewise. A percentage is null where the mean size is within the margin. Agreement between methods doesn't show that they're right.", "quantities": [{"quantity": "its P 2p shift, against the line of P_Al(+2) in the same crystal, in eV", "methods_and_checks": ["Each is a ΔSCF shift in VASP, with a whole core hole, on r²SCAN's structure in a cell of 190 sites, and is positive for a higher binding energy. A small v is a vacancy. This method missed its lab check: r²SCAN's shifts of hosts' atoms were a mean 56% off those measured for the same bonds at surfaces, at interfaces and in films, mostly too large at charged defects and too small at neutral ones, and its shifts of guests were 89% off. That of Si–H in silicon had the wrong sign, and no metal's line was checked. In our tests on a few gas molecules, the frozen core of this PAW file for P made P 2p shifts about 8% larger than all-electron ΔSCF's in PySCF."], "members": [{"member": "P_Al(-2)", "note": "The P has 3 O at 1.93 to 1.94 Å and 1 Al at 2.51 Å.", "r²SCAN": -7.55, "HSE06": -7.38, "PBEsol": -7.07}, {"member": "P_Al(-4)", "note": "The P has 2 O at 1.81 to 2.05 Å and 2 Al at 2.23 to 2.27 Å.", "r²SCAN": -11.02, "HSE06": -11.0, "PBEsol": -10.33}, {"member": "P_Al(0)", "note": "The P has 3 O at 1.73 Å.", "r²SCAN": -3.89, "HSE06": -3.72, "PBEsol": -3.62}, {"member": "P_O(+1)", "note": "The P has 1 O at 1.84 Å and 4 Al at 2.13 to 2.34 Å.", "r²SCAN": -6.91, "HSE06": -6.89, "PBEsol": -6.42}, {"member": "P_O(-1)", "note": "The P has 4 Al at 2.09 to 2.16 Å.", "r²SCAN": -11.24, "HSE06": -11.3, "PBEsol": -10.49}], "agreement": {"margin": 0.1, "all methods": {"on_each_member's_sign": {"agree": 5, "disagree": 0}, "on_each_pair's_order": {"agree": 10, "disagree": 0}}, "HSE06 against r²SCAN": {"on_each_member's_sign": {"agree": 5, "disagree": 0}, "on_each_pair's_order": {"agree": 10, "disagree": 0}, "mean_difference": 0.064, "mean_absolute_difference_as_percent_of_the_mean_size": 1.1, "mean_absolute_difference_in_changes_between_members_as_percent_of_their_mean_size": 3.2}, "PBEsol against r²SCAN": {"on_each_member's_sign": {"agree": 5, "disagree": 0}, "on_each_pair's_order": {"agree": 10, "disagree": 0}, "mean_difference": 0.536, "mean_absolute_difference_as_percent_of_the_mean_size": 6.6, "mean_absolute_difference_in_changes_between_members_as_percent_of_their_mean_size": 6.2}}}]}